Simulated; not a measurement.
{"material": "R-3 CrBr₃(0001) on P-6m2 InSe(0001)", "family": "junctions of semiconductors and insulators", "design": {"substrate": "InSe P-6m2", "film": "CrBr3", "fit": 1}, "method": "One abrupt interface between two stoichiometric slabs in vacuum, at 0 K, with the film strained to the substrate. Indices are on the axes of each space group's standard setting. Each crystal was relaxed beforehand in r²SCAN+rVV10 in VASP. The learned potential PET-MAD ranked its faces and endings, and with D3 chose the arrangement, and but for magnetic metals and some other magnets set the film's thinning and inner displacements and each slab's far face, which DFT holds as they are. r²SCAN+rVV10 in our DFT code (PAW, 480 eV, dipole correction) relaxed up to 6 Å on each side of the interface, and the same atoms of each slab alone, for up to three pairs of endings. The values are those of the pair with the highest work of separation less the cost of its two cuts, which is the potential's less what the bare slabs gain in DFT. Band edges are those of the unstrained bulk crystals in HSE06, plus any spin–orbit shift from r²SCAN in VASP, lined up by the atoms' potentials in each slab's middle, and followed to the interface along any field there.", "check_against_measurements": {"summary": "The valence offsets were compared with published measurements on 103 pairs, whatever face was measured, and the conduction offsets on 40, many of them derived from measured gaps. They were 0.91 and 0.93 eV off (root mean square). Half of the valence offsets were within 0.38 eV, but 19 missed by over 1 eV, and the worst by 3.9 eV. Sorted afterwards, those with a face that is said to be made neutral by a partly filled plane, or with a warning of a field, did no better than predicting no change, and those with a gap of over 6 eV were about 1.2 eV off. The work and the dipole are unchecked. About a fifth of the library was added after this comparison: most of its magnets, ordered alloys and semimetals, every crystal of over 24 atoms, and those with Pr, Nd or a noble gas.", "properties": {"valence offset": {"bar": "missed, with a mean error in a change of 0.92 eV, against a bar of 0.35 and 1.76 for predicting no change", "least_change_taken_as_resolved": "0.95 eV"}, "conduction offset": {"bar": "missed, with a mean error in a change of 0.70 eV, against a bar of 0.35 and 1.42 for predicting no change", "least_change_taken_as_resolved": "0.95 eV"}}}, "known_limit": "Our DFT code often warns that a k-mesh, which is shifted off Γ, lacks the crystal's symmetry. For 107 bulk crystals with that warning, the HSE06 gaps were within 0.1 eV of VASP's. Its effect on the slabs is untested.", "warnings": ["HSE06 can miss a magnet's gap by over 1 eV. It makes those of iron(III)'s and chromium(III)'s oxides too wide, and those of manganese(II)'s compounds too narrow.", "Nothing tests how far the two crystals would react in time, or whether this interface could be grown. Other faces, endings or oxygen contents can give very different values."], "substrate": {"formula": "InSe", "space_group": "P-6m2", "lattice_lengths_A": [4.026, 4.026, 16.891], "face": "(0001)", "cells_in_the_ending": 1, "outer_planes_before_relaxing": "Se, In at 1.3 Å", "on_the_relaxed_bare_face": "each element's outermost atom lies at a depth of 0.0 Å for Se and 1.3 Å for In", "hse06_gap_eV": 1.1, "r2scan_rvv10_gap_without_spin_orbit_coupling_eV": 0.79, "spin_orbit_coupling_included": true, "bare_ionisation_energy_eV": 5.66, "bare_electron_affinity_eV": 4.56}, "film": {"formula": "CrBr3", "space_group": "R-3", "lattice_lengths_A": [6.324, 6.324, 18.365], "face": "(0001)", "cells_in_the_ending": 1, "outer_planes_before_relaxing": "Br₃, Cr₂ at 1.4 Å, Br₃ at 2.9 Å", "on_the_relaxed_bare_face": "each element's outermost atom lies at a depth of 0.0 Å for Br and 1.5 Å for Cr", "note": "The lattice lengths are the unstrained crystal's, and the bare levels the strained film's.", "hse06_gap_eV": 3.0, "r2scan_rvv10_gap_without_spin_orbit_coupling_eV": 2.02, "spin_orbit_coupling_included": true, "bare_ionisation_energy_eV": 7.37, "bare_electron_affinity_eV": 4.36}, "fit": "3 cells of CrBr₃(0001) on 7 of InSe(0001), with [1-100] along [5-4-10], in 98.3 Å² and 184 atoms; the film is strained by −2.8% and −2.8% in the plane and +3.0% along its normal", "values": {"valence_offset_eV": -1.75, "conduction_offset_eV": 0.15, "work_of_separation_J_per_m2": 0.2, "shortest_distance_across_A": 3.63, "interface_dipole_eV": -0.05, "alignment": "between types I and II, as the two conduction edges are nearly level"}, "standard_errors": {}, "definitions": {"valence_offset_eV": "The film's valence edge less the substrate's.", "conduction_offset_eV": "The film's conduction edge less the substrate's.", "work_of_separation_J_per_m2": "The energy to part the interface into two relaxed slabs, with the film still strained.", "shortest_distance_across_A": "The shortest distance between an atom of the substrate and one of the film.", "interface_dipole_eV": "How far joining raises the film's levels against the substrate's, from where a common vacuum level puts them."}, "search": ["the learned potential PET-MAD, with D3's dispersion, relaxed 32 placings, and has a work of separation of 0.20 J/m² for this one", "InSe ends, before relaxing and in one cell of its face, in Se, In at 1.3 Å", "CrBr₃ ends, before relaxing and in one cell of its face, in Br₃, Cr₂ at 1.4 Å, Br₃ at 2.9 Å", "the potential has no spin, and was given Al in place of Cr", "in the search, magnetic CrBr₃ kept its bulk's structure throughout"], "other_endings": [], "bonding": "shortest distance across 3.63 Å (Br–Se, the film's atom first); contacts within 1.17 times their covalent radii and 0.7 Å of both atoms' shortest: none", "magnetism": ["bulk CrBr₃ is ferromagnetic, with 3.0 µB on Cr and 3.0 µB for each formula unit, which came lowest from 8 collinear starts in VASP's r²SCAN before it was relaxed, though another nearly ties with it; longer and non-collinear orders weren't tried, and the real crystal's may differ", "in our DFT code's spheres, which differ from VASP's, its magnetic atoms nearest the interface have 2.8 µB on Cr, against 2.8 µB on Cr at the bare face; inside the slab they have 2.8 µB on Cr", "CrBr₃'s spin–orbit shifts are for one arbitrary direction of its spins", "with spins started as in the bulk, the joined cell has 54.0 µB, and its parts 54.0"], "moments_of_the_structures_atoms_bohr_magnetons": [0.0, -0.0, -0.0, 0.0, 0.0, -0.0, -0.0, 0.0, 0.0, -0.0, -0.0, 0.0, 0.0, 0.0, 0.0, -0.0, 0.0, -0.0, -0.0, 0.0, 0.0, -0.0, -0.0, 0.0, 0.0, -0.0, -0.0, 0.0, 0.0, 0.0, 0.0, -0.0, 0.0, -0.0, -0.0, 0.0, 0.0, -0.0, -0.0, 0.0, 0.0, -0.0, -0.0, 0.0, 0.0, 0.0, 0.0, -0.0, 0.0, -0.0, -0.0, 0.0, 0.0, -0.0, -0.0, 0.0, 0.0, -0.0, -0.0, 0.0, -0.0, -0.0, -0.0, -0.0, 0.0, -0.0, -0.0, 0.0, 0.0, -0.0, -0.0, 0.0, 0.0, -0.0, -0.0, 0.0, 0.0, 0.0, 0.0, -0.0, 0.0, -0.0, -0.0, 0.0, 0.0, -0.0, -0.0, 0.0, 0.0, -0.0, -0.0, 0.0, 0.0, -0.0, -0.0, -0.0, 0.0, -0.0, -0.0, 0.0, 0.0, -0.0, -0.0, 0.0, 0.0, -0.0, -0.0, 0.0, 0.0, -0.0, -0.0, -0.0, -0.03, -0.03, -0.03, 2.82, 2.81, -0.03, -0.03, -0.03, -0.03, -0.03, -0.03, 2.81, 2.81, -0.03, -0.03, -0.03, -0.03, -0.03, -0.03, 2.82, 2.82, -0.03, -0.03, -0.03, -0.03, -0.03, -0.03, 2.82, 2.81, -0.03, -0.03, -0.03, -0.03, -0.03, -0.03, 2.81, 2.81, -0.03, -0.03, -0.03, -0.03, -0.03, -0.03, 2.81, 2.82, -0.03, -0.03, -0.03, -0.03, -0.03, -0.03, 2.82, 2.81, -0.03, -0.03, -0.03, -0.03, -0.03, -0.03, 2.81, 2.81, -0.03, -0.03, -0.03, -0.03, -0.03, -0.03, 2.81, 2.82, -0.03, -0.03, -0.03], "structure": {"cell_A": [[-2.013, 10.46, 0.0], [-8.052, -6.973, 0.0], [0.0, 0.0, 64.0]], "symbols": "Se In In Se Se In In Se Se In In Se Se In In Se Se In In Se Se In In Se Se In In Se Se In In Se Se In In Se Se In In Se Se In In Se Se In In Se Se In In Se Se In In Se Se In In Se Se In In Se Se In In Se Se In In Se Se In In Se Se In In Se Se In In Se Se In In Se Se In In Se Se In In Se Se In In Se Se In In Se Se In In Se Se In In Se Br Br Br Cr Cr Br Br Br Br Br Br Cr Cr Br Br Br Br Br Br Cr Cr Br Br Br Br Br Br Cr Cr Br Br Br Br Br Br Cr Cr Br Br Br Br Br Br Cr Cr Br Br Br Br Br Br Cr Cr Br Br Br Br Br Br Cr Cr Br Br Br Br Br Br Cr Cr Br Br Br", "substrate_atoms": 112, "positions_from_the_learned_potential_A": [[-6.03, -3.48, 7.13], [-6.03, -1.16, 8.4], [-6.04, -1.16, 11.19], [-6.04, -3.49, 12.46], [-4.03, -2.32, 15.58], [-6.04, -3.49, 16.85], [-6.04, -3.49, 19.64], [-4.03, -2.32, 20.91], [-6.04, -3.49, 24.03], [-6.04, -1.16, 25.3], [-6.04, -1.16, 28.08], [-6.04, -3.49, 29.35], [-4.03, -2.32, 32.47], [-6.04, -3.48, 33.74], [-6.05, -3.48, 36.53], [-4.04, -2.33, 37.81], [-8.05, 0.01, 7.13], [-8.05, 2.33, 8.4], [-8.05, 2.32, 11.19], [-8.05, -0.0, 12.46], [-6.04, 1.16, 15.58], [-8.05, -0.0, 16.85], [-8.05, -0.0, 19.64], [-6.04, 1.16, 20.91], [-8.05, -0.0, 24.03], [-8.05, 2.32, 25.3], [-8.05, 2.32, 28.08], [-8.05, -0.0, 29.35], [-6.04, 1.16, 32.47], [-8.05, -0.0, 33.74], [-8.04, -0.01, 36.53], [-6.04, 1.15, 37.81], [-4.02, 0.01, 7.13], [-4.02, 2.33, 8.4], [-4.03, 2.32, 11.19], [-4.03, -0.0, 12.46], [-2.01, 1.16, 15.58], [-4.03, -0.0, 16.85], [-4.03, -0.0, 19.64], [-2.01, 1.16, 20.91], [-4.03, -0.0, 24.03], [-4.03, 2.32, 25.3], [-4.03, 2.32, 28.08], [-4.03, -0.0, 29.35], [-2.01, 1.16, 32.47], [-4.03, -0.0, 33.74], [-4.04, -0.01, 36.53], [-2.03, 1.14, 37.78], [-6.03, 3.49, 7.13], [-6.03, 5.82, 8.4], [-6.04, 5.81, 11.19], [-6.04, 3.49, 12.46], [-4.03, 4.65, 15.58], [-6.04, 3.49, 16.85], [-6.04, 3.49, 19.64], [-4.03, 4.65, 20.91], [-6.04, 3.49, 24.03], [-6.04, 5.81, 25.3], [-6.04, 5.81, 28.08], [-6.04, 3.49, 29.35], [-4.03, 4.65, 32.47], [-6.04, 3.49, 33.75], [-6.04, 3.48, 36.55], [-4.03, 4.64, 37.83], [-8.05, -6.97, 7.13], [-8.05, -4.64, 8.4], [-8.05, -4.65, 11.19], [0.0, 0.0, 12.46], [-8.05, 4.65, 15.58], [0.0, 0.0, 16.85], [0.0, 0.0, 19.64], [-8.05, 4.65, 20.91], [0.0, 0.0, 24.03], [-8.05, -4.65, 25.3], [-8.05, -4.65, 28.08], [0.0, 0.0, 29.35], [-8.05, 4.65, 32.47], [-0.0, 0.0, 33.74], [-2.02, 10.45, 36.52], [-8.07, 4.66, 37.78], [-2.01, 3.49, 7.13], [-2.01, 5.82, 8.4], [-2.01, 5.81, 11.19], [-2.01, 3.49, 12.46], [-8.05, -2.32, 15.58], [-2.01, 3.49, 16.85], [-2.01, 3.49, 19.64], [-8.05, -2.32, 20.91], [-2.01, 3.49, 24.03], [-2.01, 5.81, 25.3], [-2.01, 5.81, 28.08], [-2.01, 3.49, 29.35], [-8.05, -2.32, 32.47], [-2.01, 3.49, 33.75], [-2.02, 3.49, 36.55], [-8.06, -2.33, 37.81], [-4.02, 6.98, 7.13], [-2.01, -1.16, 8.4], [-2.01, -1.16, 11.19], [-4.03, 6.97, 12.46], [-2.01, 8.14, 15.58], [-4.03, 6.97, 16.85], [-4.03, 6.97, 19.64], [-2.01, 8.14, 20.91], [-4.03, 6.97, 24.03], [-2.01, -1.16, 25.3], [-2.01, -1.16, 28.08], [-4.03, 6.97, 29.35], [-2.01, 8.14, 32.47], [-4.03, 6.97, 33.75], [-4.04, 6.96, 36.55], [-2.0, 8.13, 37.78], [-7.28, -5.09, 56.87], [-1.94, -0.25, 56.87], [-8.81, 1.95, 56.87], [-5.34, -4.62, 55.39], [-8.02, -6.94, 55.38], [-8.09, 3.99, 53.91], [-5.38, 6.13, 53.91], [-6.57, -3.05, 53.91], [-1.92, -0.44, 50.56], [-8.65, 2.07, 50.56], [-7.47, -5.02, 50.56], [-8.02, -6.94, 49.09], [-6.68, 2.36, 49.08], [-2.73, 8.64, 47.6], [-8.07, 3.8, 47.6], [-1.2, 1.6, 47.6], [-4.6, -2.77, 44.25], [-7.31, -4.9, 44.25], [-6.12, 4.28, 44.25], [-8.7, -3.46, 42.78], [-5.34, -4.62, 42.77], [-5.41, 6.32, 41.3], [-6.72, -3.17, 41.3], [-7.91, 3.92, 41.3], [-3.26, 6.53, 56.87], [-5.97, 4.4, 56.87], [-2.77, 3.11, 56.87], [-9.37, 0.03, 55.39], [-4.0, 4.68, 55.38], [-2.06, 5.16, 53.91], [-7.4, 0.31, 53.91], [-2.55, 8.57, 53.91], [-5.94, 4.2, 50.56], [-2.62, 3.24, 50.56], [-3.44, 6.6, 50.56], [-4.0, 4.68, 49.09], [-8.7, -3.46, 49.08], [-4.74, 2.83, 47.6], [-2.03, 4.96, 47.6], [-5.23, 6.25, 47.6], [-8.63, 1.88, 44.25], [-3.29, 6.72, 44.25], [-8.14, -1.53, 44.25], [-2.66, -2.29, 42.78], [-9.37, 0.03, 42.77], [-7.42, 0.51, 41.3], [-2.7, 8.45, 41.3], [-1.87, 5.08, 41.3], [-5.27, 0.72, 56.87], [-7.98, -1.41, 56.87], [-4.78, -2.7, 56.87], [-3.33, 1.19, 55.39], [-6.01, -1.13, 55.38], [-4.07, -0.66, 53.91], [-1.36, 1.48, 53.91], [-4.56, 2.76, 53.91], [-7.95, -1.61, 50.56], [-4.63, -2.58, 50.56], [-5.45, 0.79, 50.56], [-6.01, -1.13, 49.09], [-2.66, -2.29, 49.08], [-6.75, -2.98, 47.6], [-4.04, -0.85, 47.6], [-7.24, 0.44, 47.6], [-2.59, 3.04, 44.25], [-5.3, 0.91, 44.25], [-2.1, -0.37, 44.25], [-6.68, 2.36, 42.78], [-3.33, 1.19, 42.77], [-1.38, 1.67, 41.3], [-4.71, 2.64, 41.3], [-3.89, -0.73, 41.3]], "relaxed_positions_A": [[-6.03, -3.48, 7.13], [-6.03, -1.16, 8.4], [-6.04, -1.16, 11.19], [-6.04, -3.49, 12.46], [-4.03, -2.32, 15.58], [-6.04, -3.49, 16.85], [-6.04, -3.49, 19.64], [-4.03, -2.32, 20.91], [-6.04, -3.49, 24.03], [-6.04, -1.16, 25.3], [-6.04, -1.16, 28.08], [-6.04, -3.49, 29.35], [-4.03, -2.32, 32.47], [-6.04, -3.48, 33.74], [-6.05, -3.48, 36.52], [-4.03, -2.33, 37.8], [-8.05, 0.01, 7.13], [-8.05, 2.33, 8.4], [-8.05, 2.32, 11.19], [-8.05, 0.0, 12.46], [-6.04, 1.16, 15.58], [-8.05, 0.0, 16.85], [-8.05, 0.0, 19.64], [-6.04, 1.16, 20.91], [-8.05, 0.0, 24.03], [-8.05, 2.32, 25.3], [-8.05, 2.32, 28.08], [-8.05, 0.0, 29.35], [-6.04, 1.16, 32.47], [-8.05, -0.0, 33.74], [-8.04, -0.01, 36.52], [-6.04, 1.16, 37.8], [-4.02, 0.01, 7.13], [-4.02, 2.33, 8.4], [-4.03, 2.32, 11.19], [-4.03, 0.0, 12.46], [-2.01, 1.16, 15.58], [-4.03, 0.0, 16.85], [-4.03, 0.0, 19.64], [-2.01, 1.16, 20.91], [-4.03, 0.0, 24.03], [-4.03, 2.32, 25.3], [-4.03, 2.32, 28.08], [-4.03, 0.0, 29.35], [-2.01, 1.16, 32.47], [-4.03, -0.0, 33.74], [-4.04, -0.01, 36.52], [-2.02, 1.15, 37.78], [-6.03, 3.49, 7.13], [-6.03, 5.82, 8.4], [-6.04, 5.81, 11.19], [-6.04, 3.49, 12.46], [-4.03, 4.65, 15.58], [-6.04, 3.49, 16.85], [-6.04, 3.49, 19.64], [-4.03, 4.65, 20.91], [-6.04, 3.49, 24.03], [-6.04, 5.81, 25.3], [-6.04, 5.81, 28.08], [-6.04, 3.49, 29.35], [-4.03, 4.65, 32.47], [-6.04, 3.49, 33.74], [-6.04, 3.48, 36.54], [-4.03, 4.65, 37.82], [-8.05, -6.97, 7.13], [-8.05, -4.64, 8.4], [-8.05, -4.65, 11.19], [0.0, 0.0, 12.46], [-8.05, 4.65, 15.58], [0.0, 0.0, 16.85], [0.0, 0.0, 19.64], [-8.05, 4.65, 20.91], [0.0, 0.0, 24.03], [-8.05, -4.65, 25.3], [-8.05, -4.65, 28.08], [0.0, 0.0, 29.35], [-8.05, 4.65, 32.47], [-0.0, 0.0, 33.73], [-2.02, 10.46, 36.52], [-8.06, 4.66, 37.78], [-2.01, 3.49, 7.13], [-2.01, 5.82, 8.4], [-2.01, 5.81, 11.19], [-2.01, 3.49, 12.46], [-8.05, -2.32, 15.58], [-2.01, 3.49, 16.85], [-2.01, 3.49, 19.64], [-8.05, -2.32, 20.91], [-2.01, 3.49, 24.03], [-2.01, 5.81, 25.3], [-2.01, 5.81, 28.08], [-2.01, 3.49, 29.35], [-8.05, -2.32, 32.47], [-2.01, 3.49, 33.74], [-2.02, 3.49, 36.54], [-8.06, -2.33, 37.8], [-4.02, 6.98, 7.13], [-2.01, -1.16, 8.4], [-2.01, -1.16, 11.19], [-4.03, 6.97, 12.46], [-2.01, 8.14, 15.58], [-4.03, 6.97, 16.85], [-4.03, 6.97, 19.64], [-2.01, 8.14, 20.91], [-4.03, 6.97, 24.03], [-2.01, -1.16, 25.3], [-2.01, -1.16, 28.08], [-4.03, 6.97, 29.35], [-2.01, 8.14, 32.47], [-4.03, 6.97, 33.74], [-4.03, 6.96, 36.54], [-2.0, 8.13, 37.78], [-7.28, -5.09, 56.79], [-1.94, -0.25, 56.79], [-8.81, 1.95, 56.79], [-5.34, -4.62, 55.31], [-8.02, -6.94, 55.31], [-8.09, 3.99, 53.83], [-5.38, 6.13, 53.83], [-6.57, -3.05, 53.83], [-1.92, -0.44, 50.48], [-8.65, 2.07, 50.48], [-7.46, -5.02, 50.48], [-8.02, -6.94, 49.01], [-6.68, 2.36, 49.0], [-2.73, 8.64, 47.52], [-8.07, 3.8, 47.52], [-1.2, 1.6, 47.52], [-4.63, -2.74, 44.24], [-7.32, -4.93, 44.24], [-6.09, 4.28, 44.24], [-8.69, -3.45, 42.78], [-5.34, -4.62, 42.77], [-5.39, 6.29, 41.31], [-6.7, -3.15, 41.3], [-7.95, 3.91, 41.33], [-3.26, 6.53, 56.79], [-5.97, 4.4, 56.79], [-2.77, 3.11, 56.79], [-9.37, 0.03, 55.31], [-4.0, 4.68, 55.31], [-2.06, 5.16, 53.83], [-7.39, 0.31, 53.83], [-2.55, 8.57, 53.83], [-5.94, 4.21, 50.48], [-2.62, 3.24, 50.48], [-3.44, 6.6, 50.48], [-4.0, 4.68, 49.01], [-8.7, -3.45, 49.0], [-4.74, 2.83, 47.52], [-2.03, 4.96, 47.52], [-5.23, 6.25, 47.52], [-8.64, 1.9, 44.24], [-3.3, 6.69, 44.24], [-8.1, -1.53, 44.24], [-2.66, -2.29, 42.78], [-9.37, 0.03, 42.77], [-7.42, 0.48, 41.3], [-2.7, 8.48, 41.33], [-1.91, 5.08, 41.31], [-5.27, 0.72, 56.79], [-7.98, -1.41, 56.79], [-4.78, -2.7, 56.79], [-3.33, 1.19, 55.31], [-6.01, -1.13, 55.31], [-4.07, -0.65, 53.83], [-1.36, 1.48, 53.83], [-4.56, 2.76, 53.83], [-7.95, -1.61, 50.48], [-4.63, -2.58, 50.48], [-5.45, 0.79, 50.48], [-6.01, -1.13, 49.01], [-2.66, -2.29, 49.0], [-6.75, -2.98, 47.52], [-4.04, -0.85, 47.52], [-7.24, 0.44, 47.52], [-2.61, 3.07, 44.24], [-5.31, 0.88, 44.24], [-2.07, -0.37, 44.24], [-6.68, 2.35, 42.78], [-3.33, 1.2, 42.77], [-1.36, 1.65, 41.32], [-4.7, 2.67, 41.3], [-3.92, -0.72, 41.3]], "largest_force_eV_per_A": 0.032}, "run_times": ["structure search with the learned potential PET-MAD and D3 (184 atoms): 250 s on 16 vCPUs (AMD EPYC).", "r²SCAN+rVV10 potentials and edges of a bulk crystal in our DFT code, 2 runs (8 atoms): 7 to 20 s each on 16 vCPUs (AMD EPYC, Intel Xeon).", "HSE06 band edges of a bulk crystal in our DFT code, 2 runs (8 atoms): 10 to 19 s each on 16 vCPUs (AMD EPYC).", "r²SCAN+rVV10 relaxation of a slab in our DFT code, 3 runs (72 to 184 atoms): 77 to 1,058 s each on 16 vCPUs (AMD EPYC).", "r²SCAN+rVV10 single point of a slab in our DFT code, 3 runs (72 to 184 atoms): 58 to 597 s each on 16 vCPUs (AMD EPYC, Intel Xeon)."]}